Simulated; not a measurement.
{"reaction": "MoOF4 + N2H4 → MoO(NH2NH)F3 + HF", "what": "Protolysis in the gas: the NH2NH of N2H4 takes the place of F on Mo, and that leaves with its H.", "about": "One reaction of two uncharged molecules in the gas. The first is a precursor for atomic layer or chemical vapour deposition, a fragment of one or the product of its earlier exchanges, and the other a co-reactant, etchant, by-product or radical that it may meet. Such reactions run where doses overlap, and are only analogues of those on a surface. The reaction was listed by rule, so the same pair may react faster in another way, and its molecules may never have been made. Each is taken as a monomer, though some, such as BH3 and many of Al's, dimerise. Formulas show which atoms are joined, and no multiple bonds.", "method": {"program": "PySCF 2.15.1, in Gaussian basis sets with density fitting. Elements beyond Kr have scalar-relativistic core potentials, and lighter ones no relativity.", "search": "The learned potential OrbMol-v2 searched each molecule's shapes, conformers and spins. It sought the path from random guesses with the bonds half made, and by drawing the free molecules together, and followed each saddle down on both sides. Isomers of one complex are taken to interconvert freely.", "structures": "The lowest few forms of each molecule and the lowest path's saddles were relaxed in ωB97X-D3(BJ), in def2-TZVP with def2-SVP on C and H. So were that path's intermediates, and the reactants' complex and the deepest one where the potential binds them by over 34 kJ/mol, in one whole spin. That functional also gave the harmonic vibrations (by finite differences), the dipoles, the Mayer bond orders and the Hirshfeld charges, whose free atoms are spherical, spin-restricted Hartree–Fock ones.", "energies": "Single points on those structures in def2-TZVPD, with no counterpoise correction. ωB97M-V is the main method, and each molecule has the spin that is lowest in it. Open shells are unrestricted, and so is a singlet saddle, pair's complex or molecule with a partly filled d shell, where ωB97X-D3(BJ) finds that lower. Those states were tested for stability only in that functional, from which the others start. The d⁰ molecules of Cr, Ru and Os were tested too, unless a doubt says otherwise, but are taken as open shells only where all four functionals prefer that by 8 kJ/mol or more, since exact exchange favours it. Other singlet molecules are restricted and untested. r²SCAN has no exact exchange, and usually puts barriers too low. Spin–orbit coupling is left out, but for the levels of free O, OH and halogen atoms, which are from separate first-order PBE0 runs in our DFT code.", "CCSD(T)": "On restricted Hartree–Fock orbitals with a frozen core, in def2-TZVPP, plus MP2's change on going to def2-QZVPP. It isn't extrapolated to a complete basis. Transition metals' outer s and p shells, and the d shells of Ga to Br and In to I, are correlated in these valence bases with no counterpoise correction, which overbinds their saddles and complexes (by up to 26 kJ/mol, or 39%, in a few tests in MP2).", "thermal_terms": "Ideal gases at 1 bar, of rigid rotors with unscaled harmonic vibrations, each in one conformer. The entropy of modes under about 100 cm⁻¹ is damped by Grimme's formula. All the methods share these terms.", "rates": "Transition-state theory from the free reactants over each saddle, with Eckart's tunnelling. That is in series with their meeting, as hard spheres 5 Å across, and with the products' parting, by detailed balance with such a meeting (or for a single product, with its falling apart at kT/h). They're forward rates, in the limit of high pressure, with any complex in a steady state. An error of 10 kJ/mol changes one eightfold at 300 °C. The shared entropies' error can be tenfold too, and isn't in the spread."}, "known_errors": ["Against measurements on small molecules, ωB97M-V missed three of our five marks. Its reaction enthalpies are off by 7 kJ/mol on average (8%) in 27 cases with no transition metal, which passed, and by 20 (24%) in 14 with one, which missed. Its 16 rates of abstraction are off threefold on average, which passed. Its 12 other rates are off twentyfold, and their changes between like cases by 106%, which missed. The worst are its only two of transition metals: Ti(NMe2)4 with NH3 is ten million times too slow, for no known reason, and Fe(CO)4 with H2, which changes spin, 20,000 times too fast. Its 20 activation energies are off by 7 kJ/mol (42%), which missed. In that order CCSD(T), which lacks that Ti case, is off by 6%, 16%, elevenfold, eightfold and 21%. Four more cases have no calculated rate. Nearly all the rates are of silanes and germanes, and none is of Mo, W, Ru, Rh or Ir, nor of an exchange between centres, a silylation, an addition to an oxo or a transfer of O.", "In 47 random cases with a rate, most of them small, a separate search from other random starts gave one over ten times higher in 1 (2%), by 300,000 times, and over ten times lower in 2.", "DFT refines only the potential's lowest saddle for a stage, unless that fails. "], "molecules": {"MoOF4": {"spin": "singlet", "reacting_bonds": ["Mo–F 1.84 Å, order 0.90"], "charges_e": ["Mo +1.13"], "dipole_D": 0.24, "symmetry_number": 4}, "N2H4": {"spin": "singlet", "reacting_bonds": ["H–N 1.02 Å, order 0.99"], "dipole_D": 2.04, "symmetry_number": 2}, "MoO(NH2NH)F3": {"spin": "singlet", "reacting_bonds": ["Mo–N 1.97 Å, order 1.01; summed over that group's 2 donor atoms, 1.54"], "charges_e": ["Mo +0.97"], "dipole_D": 7.24, "symmetry_number": 1}, "HF": {"spin": "singlet", "reacting_bonds": ["H–F 0.93 Å, order 0.97"], "dipole_D": 1.9, "symmetry_number": 1}}, "reaction_enthalpy_at_298_K_kJ_mol": {"ωB97M-V": -6.3, "PW6B95-D3(BJ)": -15.9, "PBE0-D3(BJ)": -14.6, "r²SCAN-D4": -3.7, "CCSD(T)": -21.9, "range": "18.2 kJ/mol, 146% of their mean size", "signs": "agree"}, "of_which_zero_point_kJ_mol": -4.9, "reaction_entropy_at_298_K_J_mol_K": -23.6, "ωB97M-V_reaction_free_energy_at_1_bar_kJ_mol": {"100 °C": 2.4, "200 °C": 4.4, "300 °C": 6.2, "400 °C": 7.8}, "paths": [{"whole_spin": "singlet", "tries": 208, "path": "The lowest found. A lower one may exist.", "stages": [{"saddle_between": "the reactants' complex and the products' complex, by descents in DFT", "imaginary_mode_cm-1": "806i", "enthalpy_over_the_free_reactants_at_298_K_kJ_mol": {"ωB97M-V": -6.0, "PW6B95-D3(BJ)": -10.2, "PBE0-D3(BJ)": -12.8, "r²SCAN-D4": -19.4, "CCSD(T)": -16.0, "range": "13.4 kJ/mol, 104% of their mean size", "signs": "agree"}, "of_which_zero_point_kJ_mol": -2.0, "entropy_at_298_K_J_mol_K": -178.1, "parting": ["Mo–F 2.27 Å, order 0.35", "H–N 1.26 Å, order 0.45"], "forming": ["Mo–N 2.11 Å, order 0.70; summed over that group's 2 donor atoms, 1.24", "H–F 1.16 Å, order 0.49"], "charge_on_the_first_reactants_atoms_e": -0.39, "structure_Å": "Mo 0.00 0.00 0.00; F 1.52 0.86 0.72; F -0.41 1.76 -0.40; F -1.87 -0.17 -0.15; F -0.51 -0.13 2.21; O 0.60 -0.55 -1.43; N 0.87 -1.55 1.14; H 0.36 -0.89 2.07; H 1.77 -1.98 0.95; N -0.23 -2.12 0.51; H -0.99 -2.38 1.13; H -0.04 -2.79 -0.23"}], "lowest_complexes_found": [{"what": "the reactants' complex", "enthalpy_over_the_free_reactants_at_298_K_kJ_mol": {"ωB97M-V": -97.1, "PW6B95-D3(BJ)": -93.2, "PBE0-D3(BJ)": -92.8, "r²SCAN-D4": -98.5, "range": "5.7 kJ/mol, 6% of their mean size", "signs": "agree"}, "entropy_at_298_K_J_mol_K": -152.6, "parting": ["Mo–F 1.86 Å, order 0.87", "H–N 1.02 Å, order 0.99"], "forming": ["Mo–N 2.39 Å, order 0.42; summed over that group's 2 donor atoms, 0.44", "H–F 2.42 Å, order 0.00"], "charge_on_the_first_reactants_atoms_e": -0.2}]}], "rates": {"°C": [100, 200, 300, 400], "log10_rate_constant_cm3_per_molecule_and_s": {"ωB97M-V": [-14.9, -14.8, -14.8, -14.7], "PW6B95-D3(BJ)": [-14.3, -14.4, -14.4, -14.4], "PBE0-D3(BJ)": [-13.9, -14.1, -14.1, -14.2], "r²SCAN-D4": [-13.0, -13.4, -13.5, -13.6], "CCSD(T)": [-13.5, -13.7, -13.9, -13.9], "range": [1.9, 1.4, 1.3, 1.1]}, "ωB97M-V_log10_chance_per_collision": [-5.5, -5.5, -5.5, -5.4], "ωB97M-V_limited_at_300_°C_by": "a saddle", "ωB97M-V_tunnelling_factor_at_the_highest_saddle": [1.0, 1.0, 1.0, 1.0]}, "run_times": ["search over shapes, conformers and spins, with the learned potential OrbMol-v2, 4 runs (2 to 10 atoms): 12 to 40 s each on 4 vCPUs (AMD EPYC).", "ωB97X-D3(BJ) relaxations and vibrations, and single points in four functionals, in PySCF, 2 runs (6 to 10 atoms): 175 to 762 s each on 8 vCPUs (AMD EPYC).", "ωB97X-D3(BJ) relaxations and vibrations, and single points in four functionals, in PySCF, 2 runs (2 to 6 atoms): 10 to 35 s each on 4 vCPUs (AMD EPYC).", "search for a reaction's path, with the learned potential OrbMol-v2, 2 runs (12 atoms): 352 to 503 s each on 16 vCPUs (AMD EPYC).", "ωB97X-D3(BJ) saddle search and vibrations, and single points in four functionals, in PySCF (12 atoms): 1,561 s on 8 vCPUs (AMD EPYC).", "ωB97X-D3(BJ) relaxation of a complex, its vibrations, and single points in four functionals, in PySCF (12 atoms): 1,221 s on 8 vCPUs (AMD EPYC).", "CCSD(T) in a triple-zeta basis, and MP2 in that and a quadruple-zeta one, in PySCF, 2 runs (10 to 12 atoms): 1,292 to 2,036 s each on 16 vCPUs (AMD EPYC).", "CCSD(T) in a triple-zeta basis, and MP2 in that and a quadruple-zeta one, in PySCF (6 atoms): 485 s on 8 vCPUs (AMD EPYC).", "CCSD(T) in a triple-zeta basis, and MP2 in that and a quadruple-zeta one, in PySCF, 2 runs (2 to 6 atoms): 4 to 22 s each on 4 vCPUs (AMD EPYC)."]}